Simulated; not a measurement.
{"formula": "Ac3I2O10", "space_group": "I4/mmm", "property": "orbital make-up of the electronic states", "method": {"name": "r²SCAN, with Löwdin's projections of the states", "program": "our DFT code", "known_error": "In our tests on 61 crystals, our DFT code and VASP agreed within 0.05 eV on a centre and 1 point on a share nine times in ten, but another choice of orbitals often changes a share by 10 to 60% of itself, and typically moves a centre by 0.1 eV, or by 0.3 for an early metal's d and 0.7 for a metal's p."}, "notes": ["Our DFT code projects the states on free atoms' orbitals, made orthogonal by Löwdin's method, and our own script averages over energy, so counts and shares are approximate.", "A shell's centre is the mean energy of the middle 80% of its filled states, over all its element's atoms, and its marks are the means around their 10% and 90% points. Its count includes its share of the bonds, so a formally empty shell has one too.", "What a shell has below the lowest energy that is counted, as in the 2s bands of N, O and F, is left out, so its count can be short.", "Energies are from the Fermi level, and states are counted down to −12 eV. A shell may have gaps between its marks, so its centre is a mean and needn't be a level. Weight in a distant band can pull a mark far out, and the centre too.", "Densities of states are of both spins, and are converged to about 5%, except beside narrow peaks and in dips. Those at the Fermi level are averaged over about 0.1 eV, so beside a steep edge they take in its tail.", "The rest of the states lies in shells that aren't named, such as most elements' outer s, or in no orbital, as between the atoms. Most metals' empty p shells aren't projected on, so their neighbours' counts and shares take in part of that weight.", "The d shell of Ac is wide enough to take in part of the neighbours' states, so its weight in the filled states and at the Fermi level can be too high.", "The f shell of Ac is empty in the free atom, so its count is mixed in from other states, and its weight in the filled states and at the Fermi level depends much on the projection.", "These states are calculated without spin–orbit coupling, which would split I 5p.", "The remaining notes are on the crystal's structure and ground state.", "Without a U, r²SCAN can turn an insulating oxide or halide with moments into a metal.", "r²SCAN can give a metal moments that are too large, or that the real one lacks, and can choose the wrong order."], "caution": "The crystal's structure or ground state is in some doubt; see the notes after the results.", "structure": {"cell": {"a": 5.729, "c": 13.961}, "sites": [["Ac", "2a", 0, 0, 0], ["Ac", "4d", 0, 0.5, 0.25], ["I", "4e", 0, 0, 0.3923], ["O", "4e", 0, 0, 0.2584], ["O", "16m", 0.2409, 0.2409, 0.3817]], "relaxed_in": "r²SCAN", "starting_structure": "a guess, made by putting other elements into another crystal's structure, and relaxing or resizing it with learned potentials"}, "values": {"filled_shells": {"Ac 6d": {"electrons_per_atom": 1.0, "centre_eV": -4.03, "lower_mark_eV": -6.8, "upper_mark_eV": -2.6}, "Ac 5f": {"electrons_per_atom": 0.4, "centre_eV": -3.52, "lower_mark_eV": -6.8, "upper_mark_eV": -2.1}, "I 5p": {"electrons_per_atom": 2.0, "centre_eV": -6.93, "lower_mark_eV": -7.9, "upper_mark_eV": -3.8}, "O 2p": {"electrons_per_atom": 4.8, "centre_eV": -3.49, "lower_mark_eV": -6.5, "upper_mark_eV": -2.1}}, "states_at_the_fermi_level_per_eV_per_atom": 0.12, "mean_states_per_eV_per_atom_in_ranges_from_the_fermi_level": {"−1.5 to 0 eV": 0.045, "−0.3 to 0 eV": 0.16, "0 to 0.3 eV": 0.13, "0 to 1.5 eV": 0.044}, "shares_at_the_fermi_level_percent": {"O 2p": 65, "I 5p": 8, "Ac 5f": 2, "Ac 6d": 2, "the rest": 23}, "states_at_the_fermi_level_per_eV_per_atom_of_its_element": {"Ac 6d": 0.01, "Ac 5f": 0.012, "I 5p": 0.076, "O 2p": 0.12}}, "ground_state": {"method": "r²SCAN", "program": "our DFT code", "energy_above_hull_meV_per_atom": 0, "magnetic_order": "ferromagnetic", "kind_of_order_is_decided_in_this_method": false}, "notes_on_the_results": {"notes": ["Within 1.5 eV of the Fermi level the density of states, per eV and atom and averaged over about 0.1 eV, is highest (0.17) at −0.20 eV. It stays above half of that from −0.38 to +0.47 eV. Within 1.5 eV of the Fermi level it is lowest (0.000) at the upper end of that range.", "The remaining notes are on the crystal's structure and ground state.", "The crystal's relaxation began in space group C2/m with 15 atoms in the primitive cell, and ended within 0.03 Å of the higher symmetry of space group I4/mmm.", "The magnetic order is undecided, since no order with opposed spins was tried."]}, "run_times": {"this_property": ["Our DFT code, r²SCAN single point with density of states (15 atoms, 245 k-points, 1,690-point k-mesh for the density of states, spin-polarised): 2.2 min on 16 vCPUs (AMD EPYC)."]}}